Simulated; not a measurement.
{"film": "amorphous In–Sn oxide (In:Sn = 1:1)", "defect": "an oxygen vacancy", "series": "Oxygen vacancies in amorphous In–Sn oxide (In:Sn = 1:1), from site to site", "method": "Plane-wave PAW DFT in our DFT code, at the one k-point (¼, ¼, ¼) and at the film's own fixed lattice. r²SCAN found the structures, with the middle of a smooth cutoff at 330 eV in the searches and then at 540 eV. HSE06, DD-PBE0 and HISS are single points at those structures, at 510 eV. DD-PBE0 has 1/ε∞ = 0.252 of exact exchange, by the film's calculated ε∞, and HISS is a double range-separated hybrid. An even number of electrons was relaxed without spin, and then tested for a lower magnetic state in r²SCAN, but in the hybrids only at saddles with a narrow gap. \"HSE06, relaxed\" is no single point, but has each structure converged again in HSE06. At each charge DFT relaxed starting structures about the site, and for a full shell that stayed there a learned potential proposed more. The lowest form at the site was taken, which needn't be the lowest in the cell. Where hops were searched, it then settled, step by step, into any lower minimum that it reaches with its electrons kept, either over less than 0.2 eV or, if that minimum is no hop away, by a way no higher than its lowest hop. Values are for the settled form unless they say otherwise. A vacancy lies at that O site of the perfect film which is left over when all O are matched to those by the least movement, so it can move while trapped electrons stay on some of the same metals. An ionised one often settles at another site, and its main level then includes that move. Annealing, which wasn't done, would let an ionised one find lower sites and the glass close up further about it, and so raise its levels. Where no other start held two electrons, some moved metals or an O by 1 to 3 Å to make room for them, and how fast such a form arises is unknown. A hop moves an O or H by over 1.5 Å to another site, or changes what an H is bonded to. It keeps any trapped electrons at every minimum and saddle on its way, and in r²SCAN has a barrier back of at least 0.15 eV. Its barrier is r²SCAN's highest saddle over the start, with no zero-point energy or correction for images. Where it has several, those within 0.1 eV of that one were tested too, and some lower ones, as where its prefactor is large. Its rate adds the waiting time over any of them that lengthens the wait by a quarter or more in some method. An untested one may still be the slowest. A rate is along that one way, and counts no time in any minimum but the start. A hop's end may fall further. A single hop may be undone, so these aren't the activation energies of diffusion. Climbing-image nudged elastic bands (NEBs) ran towards the likeliest neighbouring minima. A saddle was sought at each hump, and any that converged was relaxed down both sides, until saddles, or NEBs with no hump, joined the two ends, or a few rounds had run. The lowest hops found are given, with each sort of end in turn. Rates are from harmonic transition-state theory with quantum modes and no thermal expansion, times Skodje and Truhlar's tunnelling factor for a parabolic barrier. A prefactor is one saddle's rate divided by exp(−barrier/kT), so it includes the zero-point energy, which the barrier leaves out. Every method's rate has r²SCAN's prefactor, in which any other mode within 15 cm⁻¹ of zero counts as 15. The modes are the whole cell's, at the lower cutoff. Structures and charges are r²SCAN's. A metal counts as bonded to O and to H within 2.65 and 2.45 Å for In and 2.6 and 2.35 Å for Sn. A bond to O is broken or made if it passes that by 0.15 Å on both sides. Coordinates are in Å from the O, the vacant site, the H or the middle of two H.", "film's_making": "The film is modelled by 6 cubic and periodic cells of 154 atoms, with no surface and no hydrogen of their own. They're fully oxidised (In at +3, Sn at +4), so no cation dopes them, and they have no carriers. A learned potential cooled each from a melt, at 30 K/ps from 1,900 to 700 K, at no pressure. Its cations began mixed at random, and cells so small can't show whether they would separate. 1 more of this film's cells was dropped for beginning to crystallise. r²SCAN relaxed the cells to zero pressure, though a cube keeps a shear stress, mostly of 1 to 2 GPa, and aged them: it put a vacancy (neutral, and +2) or a proton at each O, or a hydride beside each metal atom, relaxed, undid that and relaxed again, and kept forms that were over 0.04 eV lower with no O–O or metal–metal bond. A wider search can still find lower ones. A sputtered or ALD film isn't made so, and its structure may differ.", "known_errors": "A random sample of defects was repeated, across some tens of amorphous oxides of In or Sn with various other cations. At the same structures, 55 r²SCAN barriers differed in VASP by 0.04 eV (root mean square; 5% of their mean). Against the RPA at the same structures, 227 barriers differed by 14% of their mean in r²SCAN, 8% in HSE06, 7% in DD-PBE0 and 18% in HISS (root mean squares). On average r²SCAN's were 7% lower, and HISS's 7% higher. The following tests are of the same methods in amorphous In–Ga–Zn oxides, and not in this film. At 34 sites r²SCAN's search was repeated with twice the effort and another seed. Of their 50 lowest barriers, 37 stayed within 0.05 eV. The rest moved by a median of 24%, and three several-fold, mostly as the defect began in another form. At the full cutoff and with opposite finite differences, 12 hops' r²SCAN prefactors moved by 0.08 of a decade (root mean square; 20%), but the harmonic approximation itself wasn't tested. Converged again in cells eight times as large, in r²SCAN at the lower cutoff, 61 barriers moved by 0.10 eV (root mean square; 12% of their mean), and most where the defect rearranges the film widely. Nine more had saddles whose filled level lay over r²SCAN's conduction edge or within 0.3 eV of it, and at least four of those ionised. Even with their electrons kept at the defect, the nine fell by 25% on average (17% in HSE06 at those structures), and two by over 75%. ", "lab_check": "Nothing that this method gives for defects in this film has been checked against measurements. Against six measured amorphous oxides with Sn or Mg, HSE06's gaps were on average 31% too narrow, and HISS's and DD-PBE0's 12 and 15% off (root mean squares). What follows is of the same method in oxides of In, Ga and Zn alone. We found no measured barrier or rate that is known to be this defect's, so these values are unchecked. Models of films' anneals and transistors' drift that were built on like calculations have missed their tests against measurements.", "cell": {"atoms": "In28 Sn28 O98", "side_Å": 12.58, "film's_density_g/cm³": 6.7}, "site": "cell 4, site 102 (In2Sn), an O that was chosen at random, apart from its cell's others", "charges": [{"charge": "+2", "start": {"vacant_O_site_in_the_perfect_film": {"its_metals_(and_how_many_O_each_has)": "Sn at 2.00 Å (5 O), In at 2.07 Å (6 O), In at 2.47 Å (6 O)", "Bader_charge_e": -1.29, "electron's_potential_energy_over_the_mean_at_O_eV": 0.44}}, "search": "11 relaxations at neighbouring places, 15 NEBs and 17 saddles", "hops": [{"hop": "the vacancy moves", "saddles_on_the_way": 2, "film's_change": {"furthest_move": "O by 2.80 Å", "move_over_0.5_Å": "1 O, 1 In and 1 Sn", "bonds_broken": "2 In–O and 1 Sn–O", "bonds_made": "3 In–O and 2 Sn–O"}, "saddle": {"its_unstable_mode_moves_most": "O", "moving_O's_metals": "Sn at 1.98 Å (5 O), In at 2.13 Å (5 O)", "atoms_within_3.5_Å_of_the_moving_O_xyz": "O 0.00 0.00 0.00; Sn 0.54 -0.16 1.90; In -1.06 1.84 -0.11; O -2.20 0.48 -1.37; O -0.06 2.00 1.73; O 2.48 -0.21 1.67; In -0.59 0.27 -2.94; O 0.33 -2.20 2.05; In 3.19 -0.07 -0.33; In -3.17 -0.56 0.28; O 0.81 -1.40 -2.83; O -2.66 1.36 1.36; O 2.73 -2.14 -0.43", "imaginary_wavenumber_cm⁻¹": 85}, "end": {"metals_about_the_emptied_site": "In3"}, "end_over_the_start_eV": {"r²SCAN": 0.22, "HSE06": 0.17, "DD-PBE0": 0.17, "HISS": 0.14, "HSE06, relaxed": 0.15}, "barrier_eV": {"r²SCAN": 1.04, "HSE06": 1.07, "DD-PBE0": 1.08, "HISS": 1.17, "HSE06, relaxed": 1.07}, "barrier's_range_across_methods": {"eV": 0.12, "percent_of_their_mean": 11}, "repeats": [{"method": "Exact exchange with RPA correlation in our DFT code, on r²SCAN's orbitals, with a screening cutoff of 200 eV and at the same k-point and structures. The program warns of so coarse a mesh, but in one InGaZnO₄ cell a 2×2×2 one moved a level and two barriers by under 0.01 eV (about 1% of a barrier).", "barrier_eV": 1.07}], "zero-point_change_eV": 0.0, "other_saddles_that_slow_it": [{"over_r²SCAN's_highest_eV": {"r²SCAN": -0.06, "HSE06": 0.0, "DD-PBE0": 0.0, "HISS": 0.03}, "imaginary_wavenumber_cm⁻¹": 143, "zero-point_change_eV": -0.03, "prefactor_THz": {"100 °C": 30.0, "250 °C": 27.0, "400 °C": 26.0}}], "rates": {"100 °C": {"prefactor_THz": 8.4, "log10_of_the_rate_per_second": {"r²SCAN": -1.2, "HSE06": -1.7, "DD-PBE0": -1.7, "HISS": -3.0, "HSE06, relaxed": -1.6}, "range_in_decades": 1.8}, "250 °C": {"prefactor_THz": 8.7, "log10_of_the_rate_per_second": {"r²SCAN": 2.8, "HSE06": 2.5, "DD-PBE0": 2.4, "HISS": 1.5, "HSE06, relaxed": 2.5}, "range_in_decades": 1.3}, "400 °C": {"prefactor_THz": 8.8, "log10_of_the_rate_per_second": {"r²SCAN": 5.1, "HSE06": 4.8, "DD-PBE0": 4.7, "HISS": 4.0, "HSE06, relaxed": 4.8}, "range_in_decades": 1.0}}, "notes": ["Its rates count the other saddle given too, while the barrier and the prefactor beside them are those of r²SCAN's highest alone. A height over it is from single points at both saddles, as the search left them, with spin tested only at a narrow gap. Relaxed HSE06 takes HSE06's."]}, {"hop": "the vacancy moves", "saddles_on_the_way": 1, "film's_change": {"furthest_move": "O by 2.48 Å", "move_over_0.5_Å": "2 O, 1 Sn and 1 In", "bonds_broken": "2 In–O and 1 Sn–O", "bonds_made": "1 In–O and 1 Sn–O"}, "saddle": {"its_unstable_mode_moves_most": "O", "moving_O's_metals": "In at 2.00 Å (6 O), In at 2.02 Å (5 O)", "atoms_within_3.5_Å_of_the_moving_O_xyz": "O 0.00 0.00 0.00; In -1.62 -0.41 1.09; In 0.69 1.88 0.27; O -0.51 -0.21 -2.69; O -0.96 1.82 1.88; O 2.39 1.21 -0.87; O -2.32 -1.86 -0.42; In 1.38 0.68 -2.59; O 1.77 1.78 2.12; Sn -1.74 -1.70 -2.32; In -1.78 1.56 -2.41; O -3.23 0.86 0.59", "imaginary_wavenumber_cm⁻¹": 118}, "end": {"metals_about_the_emptied_site": "In2Sn"}, "end_over_the_start_eV": {"r²SCAN": -0.21, "HSE06": -0.15, "DD-PBE0": -0.14, "HISS": -0.05, "HSE06, relaxed": -0.15}, "barrier_eV": {"r²SCAN": 1.21, "HSE06": 1.26, "DD-PBE0": 1.27, "HISS": 1.39, "HSE06, relaxed": 1.25}, "barrier's_range_across_methods": {"eV": 0.18, "percent_of_their_mean": 14}, "zero-point_change_eV": -0.03, "rates": {"100 °C": {"prefactor_THz": 52.0, "log10_of_the_rate_per_second": {"r²SCAN": -2.6, "HSE06": -3.3, "DD-PBE0": -3.4, "HISS": -5.1, "HSE06, relaxed": -3.2}, "range_in_decades": 2.5}, "250 °C": {"prefactor_THz": 51.0, "log10_of_the_rate_per_second": {"r²SCAN": 2.1, "HSE06": 1.6, "DD-PBE0": 1.5, "HISS": 0.3, "HSE06, relaxed": 1.7}, "range_in_decades": 1.8}, "400 °C": {"prefactor_THz": 50.0, "log10_of_the_rate_per_second": {"r²SCAN": 4.7, "HSE06": 4.3, "DD-PBE0": 4.2, "HISS": 3.3, "HSE06, relaxed": 4.3}, "range_in_decades": 1.4}}}, {"hop": "the vacancy moves", "saddles_on_the_way": 1, "film's_change": {"furthest_move": "O by 2.01 Å", "move_over_0.5_Å": "2 O and 1 In", "bonds_broken": "3 In–O", "bonds_made": "3 In–O"}, "saddle": {"its_unstable_mode_moves_most": "O", "moving_O's_metals": "Sn at 2.02 Å (5 O), In at 2.13 Å (5 O), In at 2.34 Å (5 O)", "atoms_within_3.5_Å_of_the_moving_O_xyz": "O 0.00 0.00 0.00; Sn 1.46 -0.87 1.09; In -0.26 1.37 -1.62; In -1.03 1.25 1.69; O -1.99 1.43 -0.18; O 0.52 0.05 2.55; In -2.43 -0.92 -1.08; O 1.35 0.54 -2.68; O 1.13 -2.78 0.63; O -1.48 0.04 -2.71; O 3.07 -0.42 0.04", "imaginary_wavenumber_cm⁻¹": 83}, "end": {"metals_about_the_emptied_site": "In3Sn"}, "end_over_the_start_eV": {"r²SCAN": 0.99, "HSE06": 0.96, "DD-PBE0": 0.96, "HISS": 1.01, "HSE06, relaxed": 0.95}, "barrier_eV": {"r²SCAN": 1.23, "HSE06": 1.21, "DD-PBE0": 1.21, "HISS": 1.27, "HSE06, relaxed": 1.2}, "barrier's_range_across_methods": {"eV": 0.07, "percent_of_their_mean": 6}, "zero-point_change_eV": 0.01, "rates": {"100 °C": {"prefactor_THz": 2.3, "log10_of_the_rate_per_second": {"r²SCAN": -4.3, "HSE06": -4.0, "DD-PBE0": -4.0, "HISS": -4.8, "HSE06, relaxed": -3.9}, "range_in_decades": 1.0}, "250 °C": {"prefactor_THz": 2.5, "log10_of_the_rate_per_second": {"r²SCAN": 0.5, "HSE06": 0.7, "DD-PBE0": 0.7, "HISS": 0.2, "HSE06, relaxed": 0.8}, "range_in_decades": 0.7}, "400 °C": {"prefactor_THz": 2.6, "log10_of_the_rate_per_second": {"r²SCAN": 3.2, "HSE06": 3.4, "DD-PBE0": 3.3, "HISS": 2.9, "HSE06, relaxed": 3.4}, "range_in_decades": 0.5}}}]}, {"charge": "0", "start": {"vacant_O_site_in_the_perfect_film": {"its_metals_(and_how_many_O_each_has)": "Sn at 2.00 Å (5 O), In at 2.07 Å (6 O), In at 2.47 Å (6 O)", "Bader_charge_e": -1.29, "electron's_potential_energy_over_the_mean_at_O_eV": 0.44}, "trapped_electrons": {"of_the_highest_filled_level": "Sn with 4 O has 26% (and gains 0.85 e), In with 5 O has 9% (and gains 0.22 e)", "closest_of_those_metals": "Sn–In at 3.49 Å, against 3.94 in the perfect film"}}, "search": "12 relaxations at neighbouring places, 11 NEBs and 12 saddles", "ionising": "It can give electrons to the conduction band. In r²SCAN the lowest such way found has its top 0.17 eV over the start. That is only an upper bound, and has no rate, since the band lies well over its true edge at this k-point.", "hops": "None with a converged saddle and its electrons trapped all the way was found within about 3.5 eV, which doesn't show that there is none.", "notes": ["The search went on past any minimum in which its electrons stayed on the same two metals, or in the same lone pair of a Sn, Sb or Ge, and counted that as its own site."]}], "note_on_the_runs": "A run of rough relaxations has up to four, with the time of all and the steps of the longest.", "run_times": ["rough r²SCAN relaxations of a search, in our DFT code, 6 runs (153 atoms): 306 to 831 s each on 4 vCPUs (AMD EPYC, AMD EPYC 9755, Intel Xeon).", "rough r²SCAN bands, with their saddles and descents, in our DFT code, 26 runs (153 atoms): 164 to 4,572 s each on 4 vCPUs (AMD EPYC, Intel Xeon).", "r²SCAN saddle search and single point, in our DFT code, 4 runs (153 atoms): 227 to 430 s each on 8 vCPUs (AMD EPYC, AMD EPYC 9755, Intel Xeon).", "single points in HSE06, DD-PBE0, HISS, with the search for lower states, in our DFT code, 6 runs (153 atoms): 35 to 50 s each on one H100.", "HSE06 saddle search and single point, in our DFT code, 3 runs (153 atoms): 26 to 30 s each on one H100.", "r²SCAN relaxation and single point, in our DFT code, 3 runs (153 atoms): 192 to 281 s each on 8 vCPUs (AMD EPYC 9755, Intel Xeon).", "HSE06 relaxation and single point, in our DFT code, 3 runs (153 atoms): 21 to 35 s each on one H100.", "the whole cell's rough r²SCAN force constants, by finite differences, in our DFT code, 5 runs (153 atoms): 144 to 176 s each on one H100.", "single point with r²SCAN, then the RPA, in our DFT code, 2 runs (153 atoms): 75 to 81 s each on one H100.", "single points in r²SCAN, HSE06, DD-PBE0, HISS, with the search for lower states, in our DFT code, 2 runs (153 atoms): 47 to 55 s each on one H100."]}